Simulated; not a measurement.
{"material": "Im-3m Na(111) on R-3m Bi₂Te₃(0001)", "family": "metals on semiconductors and insulators", "design": {"substrate": "Bi2Te3", "film": "Na", "fit": 1}, "method": "One abrupt interface between two stoichiometric slabs in vacuum, at 0 K, with the film strained to the substrate. Indices are on the axes of each space group's standard setting. Each crystal was relaxed beforehand in r²SCAN+rVV10 in VASP. The learned potential PET-MAD ranked its faces and endings, and with D3 chose the arrangement, and but for magnetic metals and some other magnets set the film's thinning and inner displacements and each slab's far face, which DFT holds as they are. r²SCAN+rVV10 in our DFT code (PAW, 480 eV, dipole correction) relaxed up to 6 Å on each side of the interface, and the same atoms of each slab alone, for up to three pairs of endings. The values are those of the pair with the highest work of separation less the cost of its two cuts, which is the potential's less what the bare slabs gain in DFT. Band edges are those of the unstrained bulk crystals in HSE06, plus any spin–orbit shift, lined up by the atoms' potentials in each slab's middle, and followed to the interface along any field there. The spin–orbit shifts of Bi₂Te₃ are HSE06's own, on that build. They're how far the whole zone's edges move, against the mean potential, when the coupling is turned on.", "check_against_measurements": {"summary": "The barriers were compared with published measurements on 249 pairs, whatever face was measured and with a pair's two barriers related by its measured gap, and were 0.45 eV off for electrons and 0.53 for holes (root mean square), with the largest misses on wide gaps. Their differences between two substrates under one metal beat predicting none, though for electrons only narrowly without the gaps of over 5 eV, but those between two metals on one substrate didn't: they were 0.44 eV off against 0.38, though 70% of those measured at 0.2 eV or more had the right sign. The works were compared with those of 62 pairs, mostly from liquid drops on ceramics or glass and then raised by 28% (the median by which the solid metals' calculated surface energies exceed their liquids' measured surface tensions), and were 0.76 J/m² too high on average, most of all on nitrides, SiC and diamond, and their differences were worse than predicting none (1.04 against 0.54 J/m²). The dipole is unchecked. Where two metals' barriers were calculated to differ by 0.65 eV or more, the measured difference was typically a third of that, so a ranking of metals is the calculation's, and may not hold in real contacts. The 25 electron barriers that were calculated at 0.6 eV or less, with 1.5 eV or more for holes, were 0.5 eV too low on average. About a fifth of the library was added after this comparison: most of its magnets, ordered alloys and semimetals, every crystal of over 24 atoms, and those with Pr, Nd or a noble gas. Eleven electron barriers with those metals, seven of them Cr's, were then 0.77 eV off, or 0.43 without Cr on BN, which was 2.2 eV too low. Three more were stopped unfinished.", "properties": {"electron barrier": {"bar": "missed, with an error in a change of substrate of 0.63 eV, against a bar of 0.40 and 1.31 for predicting no change", "least_change_taken_as_resolved": "0.65 eV"}, "hole barrier": {"bar": "missed, with an error in a change of substrate of 0.80 eV, against a bar of 0.40 and 1.71 for predicting no change", "least_change_taken_as_resolved": "0.8 eV"}}, "failed": {"a barrier's change between two metals on one substrate": "an error of 0.44 eV, against a bar of 0.40 and 0.38 for predicting no change", "work of separation": "an error in a change of 1.04 J/m², against a bar of 0.45 and 0.54 for predicting no change"}}, "known_limit": "Against measurements of liquid metals on crystals with a gap, this method's works of separation did worse than predicting no change. They are those of ideal, clean faces, and can be many times the measured ones, above all on diamond, SiC and nitrides. Our DFT code often warns that a k-mesh, which is shifted off Γ, lacks the crystal's symmetry. For 107 bulk crystals with that warning, the HSE06 gaps were within 0.1 eV of VASP's. Its effect on the slabs is untested.", "warnings": ["Nothing tests how far the two crystals would react in time, or whether this interface could be grown. Other faces, endings or oxygen contents can give very different values."], "caution": "Some of these results are doubtful; see the notes after them.", "substrate": {"formula": "Bi2Te3", "space_group": "R-3m", "lattice_lengths_A": [4.393, 4.393, 31.582], "face": "(0001)", "cells_in_the_ending": 1, "outer_planes_before_relaxing": "Te, Bi at 1.7 Å", "on_the_relaxed_bare_face": "each element's outermost atom lies at a depth of 0.0 Å for Te and 1.7 Å for Bi", "hse06_gap_eV": 0.08, "r2scan_rvv10_gap_without_spin_orbit_coupling_eV": 0.72, "spin_orbit_coupling_included": true, "bare_ionisation_energy_eV": 5.3, "bare_electron_affinity_eV": 5.21}, "film": {"formula": "Na", "space_group": "Im-3m", "lattice_lengths_A": [4.183, 4.183, 4.183], "face": "(111)", "cells_in_the_ending": 1, "outer_planes_before_relaxing": "Na, Na at 1.2 Å, Na at 2.4 Å", "note": "The lattice lengths are the unstrained crystal's, and the bare levels the strained film's.", "bare_work_function_eV": 2.65}, "fit": "4 cells of Na(111) on 7 of Bi₂Te₃(0001), with [01-1] along [41-50], in 117.0 Å² and 145 atoms; the film is strained by −1.8% and −1.8% in the plane and +1.6% along its normal", "values": {"electron_barrier_eV": null, "hole_barrier_eV": null, "work_of_separation_J_per_m2": 0.95, "shortest_distance_across_A": 2.91, "interface_dipole_eV": null}, "standard_errors": {"electron_barrier_eV": null, "hole_barrier_eV": null, "interface_dipole_eV": null}, "definitions": {"electron_barrier_eV": "The substrate's conduction edge less the Fermi level.", "hole_barrier_eV": "The Fermi level less the substrate's valence edge.", "work_of_separation_J_per_m2": "The energy to part the interface into two relaxed slabs, with the film still strained.", "shortest_distance_across_A": "The shortest distance between an atom of the substrate and one of the film.", "interface_dipole_eV": "How far joining raises the film's levels against the substrate's, from where a common vacuum level puts them.", "standard_errors": "Rough allowances for tied endings, a field in a slab, charge in r²SCAN's bands or a semimetal's gap on the k-mesh. They aren't statistical, and leave out the method's own error."}, "search": ["the learned potential PET-MAD, with D3's dispersion, relaxed 32 placings, and has a work of separation of 1.03 J/m² for this one", "Bi₂Te₃ ends, before relaxing and in one cell of its face, in Te, Bi at 1.7 Å"], "other_endings": [], "bonding": "shortest distance across 2.91 Å (Na–Te, the film's atom first); contacts within 1.17 times their covalent radii and 0.7 Å of both atoms' shortest: Na–Te 21.4 per nm² at 2.91–3.36 Å", "structure": {"cell_A": [[-2.197, 11.414, 0.0], [-8.786, -7.609, 0.0], [0.0, 0.0, 56.0]], "symbols": "Te Bi Te Bi Te Te Bi Te Bi Te Te Bi Te Bi Te Te Bi Te Bi Te Te Bi Te Bi Te Te Bi Te Bi Te Te Bi Te Bi Te Te Bi Te Bi Te Te Bi Te Bi Te Te Bi Te Bi Te Te Bi Te Bi Te Te Bi Te Bi Te Te Bi Te Bi Te Te Bi Te Bi Te Te Bi Te Bi Te Te Bi Te Bi Te Te Bi Te Bi Te Te Bi Te Bi Te Te Bi Te Bi Te Te Bi Te Bi Te Te Bi Te Bi Te Na Na Na Na Na Na Na Na Na Na Na Na Na Na Na Na Na Na Na Na Na Na Na Na Na Na Na Na Na Na Na Na Na Na Na Na Na Na Na Na", "substrate_atoms": 105, "positions_from_the_learned_potential_A": [[-6.58, -3.8, 7.35], [-4.39, -2.53, 9.05], [-6.59, -1.26, 11.12], [-6.59, -3.8, 13.15], [-4.39, -2.54, 14.87], [-6.59, -1.27, 17.88], [-4.39, -0.0, 19.6], [-4.39, -2.54, 21.64], [-6.59, -1.27, 23.68], [-4.39, -0.0, 25.4], [-4.39, -2.54, 28.41], [-6.59, -1.27, 30.13], [-6.58, -3.79, 32.24], [-4.42, -2.57, 34.19], [-6.61, -1.31, 36.01], [-8.78, 0.0, 7.35], [-6.58, 1.27, 9.05], [-8.78, 2.54, 11.12], [-8.79, 0.0, 13.15], [-6.59, 1.27, 14.87], [-8.79, 2.54, 17.88], [-6.59, 3.8, 19.6], [-6.59, 1.27, 21.64], [-8.79, 2.54, 23.68], [-6.59, 3.8, 25.4], [-6.59, 1.27, 28.41], [-8.79, 2.54, 30.13], [-8.78, 0.01, 32.21], [-6.61, 1.27, 34.18], [-8.83, 2.52, 35.94], [-4.39, 0.0, 7.35], [-2.19, 1.27, 9.05], [-4.39, 2.54, 11.12], [-4.39, 0.0, 13.15], [-2.2, 1.27, 14.87], [-4.39, 2.54, 17.88], [-2.2, 3.8, 19.6], [-2.2, 1.27, 21.64], [-4.39, 2.54, 23.68], [-2.2, 3.8, 25.4], [-2.2, 1.27, 28.41], [-4.39, 2.54, 30.13], [-4.41, -0.01, 32.26], [-2.19, 1.26, 34.17], [-4.44, 2.57, 35.98], [-6.58, 3.81, 7.35], [-4.39, 5.08, 9.05], [-6.59, 6.34, 11.12], [-6.59, 3.8, 13.15], [-4.39, 5.07, 14.87], [-6.59, 6.34, 17.88], [-4.39, 7.61, 19.6], [-4.39, 5.07, 21.64], [-6.59, 6.34, 23.68], [-4.39, 7.61, 25.4], [-4.39, 5.07, 28.41], [-6.59, 6.34, 30.13], [-6.58, 3.79, 32.24], [-3.89, 5.37, 34.33], [-6.57, 6.32, 35.94], [-10.98, 3.81, 7.35], [-8.78, 5.08, 9.05], [-8.78, -5.07, 11.12], [-8.79, -7.61, 13.15], [-8.79, 5.07, 14.87], [-8.79, -5.07, 17.88], [-6.59, -3.8, 19.6], [-8.79, 5.07, 21.64], [-8.79, -5.07, 23.68], [-6.59, -3.8, 25.4], [-8.79, 5.07, 28.41], [-8.79, -5.07, 30.13], [-0.03, 0.0, 32.23], [-8.78, 5.07, 33.95], [-8.79, -5.03, 35.93], [-2.19, 3.81, 7.35], [-8.78, -2.53, 9.05], [-2.19, 6.34, 11.12], [-2.2, 3.8, 13.15], [-8.79, -2.54, 14.87], [-2.2, 6.34, 17.88], [-8.79, -0.0, 19.6], [-8.79, -2.54, 21.64], [-2.2, 6.34, 23.68], [-8.79, -0.0, 25.4], [-8.79, -2.54, 28.41], [-2.2, 6.34, 30.13], [-2.21, 3.78, 32.21], [-9.27, -2.3, 34.32], [-2.21, 6.34, 37.95], [-4.39, 7.61, 7.35], [-2.19, 8.88, 9.05], [-2.19, -1.26, 11.12], [-4.39, 7.61, 13.15], [-2.2, 8.88, 14.87], [-2.2, -1.27, 17.88], [-0.0, -0.0, 19.6], [-2.2, 8.88, 21.64], [-2.2, -1.27, 23.68], [-0.0, -0.0, 25.4], [-2.2, 8.88, 28.41], [-2.2, -1.27, 30.13], [-4.43, 7.62, 32.21], [-2.19, 8.39, 34.27], [-2.15, -1.26, 35.99], [-7.68, -0.59, 48.65], [-6.58, 2.58, 47.4], [-9.88, 1.94, 46.4], [-3.29, 3.21, 45.11], [-6.58, 2.57, 43.85], [-9.83, 1.94, 42.47], [-3.44, 3.08, 41.44], [-6.79, 2.55, 40.16], [-2.16, 9.52, 38.11], [-8.31, 0.28, 37.89], [-4.38, 8.93, 48.65], [-1.09, 0.68, 47.4], [-4.39, 0.04, 46.4], [-8.78, 5.11, 45.11], [-1.09, 0.67, 43.85], [-4.38, 0.03, 42.54], [-8.75, 5.16, 41.49], [-0.97, 0.79, 40.18], [-4.39, 0.01, 37.86], [-4.91, 7.91, 37.88], [-8.78, 5.12, 48.65], [-5.49, -3.13, 47.4], [-8.78, -3.77, 46.4], [-4.38, 8.91, 45.11], [-5.48, -3.14, 43.85], [-8.81, -3.79, 42.48], [-4.4, 9.07, 41.46], [-5.38, -3.26, 40.17], [-8.25, -2.92, 38.13], [-8.81, 5.07, 37.69], [-3.29, 3.22, 48.65], [-2.19, 6.38, 47.4], [-5.48, 5.75, 46.4], [-7.68, -0.6, 45.11], [-2.19, 6.38, 43.85], [-5.47, 5.75, 42.47], [-7.5, -0.67, 41.47], [-2.15, 6.38, 40.8], [-5.01, 4.79, 38.12], [-2.22, 3.23, 37.85]], "relaxed_positions_A": [[-6.58, -3.8, 7.35], [-4.39, -2.53, 9.05], [-6.59, -1.26, 11.12], [-6.59, -3.8, 13.15], [-4.39, -2.54, 14.87], [-6.59, -1.27, 17.88], [-4.39, 0.0, 19.6], [-4.39, -2.54, 21.64], [-6.59, -1.27, 23.68], [-4.39, 0.0, 25.4], [-4.39, -2.54, 28.41], [-6.59, -1.27, 30.13], [-6.52, -3.84, 32.17], [-4.37, -2.64, 34.17], [-6.64, -1.3, 35.91], [-8.78, 0.0, 7.35], [-6.58, 1.27, 9.05], [-8.78, 2.54, 11.12], [-8.79, 0.0, 13.15], [-6.59, 1.27, 14.87], [-8.79, 2.54, 17.88], [-6.59, 3.8, 19.6], [-6.59, 1.27, 21.64], [-8.79, 2.54, 23.68], [-6.59, 3.8, 25.4], [-6.59, 1.27, 28.41], [-8.79, 2.54, 30.13], [-8.78, 0.01, 32.19], [-6.6, 1.29, 34.15], [-8.85, 2.52, 35.92], [-4.39, 0.0, 7.35], [-2.19, 1.27, 9.05], [-4.39, 2.54, 11.12], [-4.39, 0.0, 13.15], [-2.2, 1.27, 14.87], [-4.39, 2.54, 17.88], [-2.2, 3.8, 19.6], [-2.2, 1.27, 21.64], [-4.39, 2.54, 23.68], [-2.2, 3.8, 25.4], [-2.2, 1.27, 28.41], [-4.39, 2.54, 30.13], [-4.42, -0.01, 32.25], [-2.28, 1.36, 34.12], [-4.45, 2.38, 36.04], [-6.58, 3.81, 7.35], [-4.39, 5.08, 9.05], [-6.59, 6.34, 11.12], [-6.59, 3.8, 13.15], [-4.39, 5.07, 14.87], [-6.59, 6.34, 17.88], [-4.39, 7.61, 19.6], [-4.39, 5.07, 21.64], [-6.59, 6.34, 23.68], [-4.39, 7.61, 25.4], [-4.39, 5.07, 28.41], [-6.59, 6.34, 30.13], [-6.56, 3.8, 32.21], [-2.98, 5.89, 35.03], [-6.72, 6.35, 36.0], [-10.98, 3.81, 7.35], [-8.78, 5.08, 9.05], [-8.78, -5.07, 11.12], [-8.79, -7.61, 13.15], [-8.79, 5.07, 14.87], [-8.79, -5.07, 17.88], [-6.59, -3.8, 19.6], [-8.79, 5.07, 21.64], [-8.79, -5.07, 23.68], [-6.59, -3.8, 25.4], [-8.79, 5.07, 28.41], [-8.79, -5.07, 30.13], [-0.02, 0.08, 32.15], [-8.72, 5.05, 33.96], [-8.82, -5.07, 35.89], [-2.19, 3.81, 7.35], [-8.78, -2.53, 9.05], [-2.19, 6.34, 11.12], [-2.2, 3.8, 13.15], [-8.79, -2.54, 14.87], [-2.2, 6.34, 17.88], [-8.79, 0.0, 19.6], [-8.79, -2.54, 21.64], [-2.2, 6.34, 23.68], [-8.79, 0.0, 25.4], [-8.79, -2.54, 28.41], [-2.2, 6.34, 30.13], [-2.22, 3.79, 32.16], [-8.95, -2.52, 34.13], [-2.18, 6.33, 37.85], [-4.39, 7.61, 7.35], [-2.19, 8.88, 9.05], [-2.19, -1.26, 11.12], [-4.39, 7.61, 13.15], [-2.2, 8.88, 14.87], [-2.2, -1.27, 17.88], [0.0, 0.0, 19.6], [-2.2, 8.88, 21.64], [-2.2, -1.27, 23.68], [0.0, 0.0, 25.4], [-2.2, 8.88, 28.41], [-2.2, -1.27, 30.13], [-4.43, 7.62, 32.17], [-2.27, 8.73, 34.13], [-2.18, -1.26, 35.93], [-7.69, -0.61, 48.78], [-6.6, 2.56, 47.53], [-9.89, 1.92, 46.53], [-3.3, 3.19, 45.24], [-6.6, 2.55, 43.98], [-9.86, 1.9, 42.52], [-3.43, 3.11, 41.55], [-6.72, 2.53, 40.35], [-2.18, 9.63, 38.24], [-8.19, 0.34, 37.97], [-4.4, 8.91, 48.78], [-1.11, 0.66, 47.53], [-4.4, 0.02, 46.53], [-8.79, 5.09, 45.24], [-1.11, 0.65, 43.98], [-4.41, 0.02, 42.59], [-8.78, 5.09, 41.53], [-1.06, 0.77, 40.39], [-4.41, -0.04, 38.06], [-4.98, 7.92, 37.96], [-8.79, 5.1, 48.78], [-5.5, -3.15, 47.53], [-8.8, -3.79, 46.53], [-4.4, 8.89, 45.24], [-5.5, -3.16, 43.98], [-8.82, -3.8, 42.53], [-4.4, 9.04, 41.54], [-5.39, -3.27, 40.35], [-8.14, -2.96, 38.18], [-8.86, 5.06, 37.88], [-3.3, 3.2, 48.78], [-2.21, 6.36, 47.53], [-5.5, 5.72, 46.53], [-7.7, -0.62, 45.24], [-2.2, 6.36, 43.98], [-5.5, 5.75, 42.57], [-7.59, -0.69, 41.52], [-2.25, 6.33, 40.76], [-5.1, 4.68, 38.05], [-2.21, 3.1, 37.99]], "largest_force_eV_per_A": 0.021}, "notes_on_the_results": {"warnings": ["Spin–orbit coupling may close or invert Bi₂Te₃'s gap, so its edges may be out by a few tenths of an eV.", "The Fermi level has reached r²SCAN's own conduction band, whose carriers hold it back, so the barriers are less sure. The edges are read just behind the relaxed atoms.", "The joined cell has rearranged, moving an atom of Te in Bi₂Te₃ by 1.9 Å and an atom of Na in Na by 1.6 Å, and another search could end elsewhere.", "The crystals have begun to react or mix, and the values include that. These atoms have lost at least half of their shortest bonds to their own crystal, and are bonded to the other: 1 Te of Bi₂Te₃ (from Bi to Na).", "The comparison with measurements had no search of the whole zone, and took every spin–orbit shift from r²SCAN, so it doesn't test how the edges of Bi₂Te₃ are found here."], "why_null": "Values of electron_barrier_eV, hole_barrier_eV and interface_dipole_eV that aren't known to be sound are left out."}, "run_times": ["structure search with the learned potential PET-MAD and D3 (145 atoms): 219 s on 16 vCPUs (AMD EPYC).", "r²SCAN+rVV10 potentials and edges of a bulk crystal in our DFT code (5 atoms): 7 s on 16 vCPUs (AMD EPYC).", "HSE06 band edges of a bulk crystal in our DFT code (5 atoms): 10 s on 16 vCPUs (AMD EPYC).", "r²SCAN+rVV10 relaxation of a slab in our DFT code, 3 runs (40 to 145 atoms): 23 to 1,017 s each on 16 vCPUs (AMD EPYC, Intel Xeon).", "r²SCAN+rVV10 single point of a slab in our DFT code (145 atoms): 293 s on 60 vCPUs (Intel Xeon).", "r²SCAN+rVV10 single point of a slab in our DFT code, 2 runs (40 to 105 atoms): 40 to 176 s each on 16 vCPUs (AMD EPYC).", "HSE06 band edges of Bi₂Te₃, at listed points and over the zone, in our DFT code (5 atoms): 14 s on 16 vCPUs (AMD EPYC).", "HSE06 band edges of Bi₂Te₃ over the zone, without and with spin–orbit coupling, each started from r²SCAN, in our DFT code (5 atoms): 174 s on 16 vCPUs (Intel Xeon)."]}